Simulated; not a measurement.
{"material": "Pbcn BiVO₄(010) on Pca2₁ HfO₂(100)", "family": "junctions of semiconductors and insulators", "design": {"substrate": "HfO2 Pca2_1", "film": "BiVO4 Pbcn", "fit": 1}, "method": "One abrupt interface between two stoichiometric slabs in vacuum, at 0 K, with the film strained to the substrate. Indices are on the axes of each space group's standard setting. Each crystal was relaxed beforehand in r²SCAN+rVV10 in VASP. The learned potential PET-MAD ranked its faces and endings, and with D3 chose the arrangement, and but for magnetic metals and some other magnets set the film's thinning and inner displacements and each slab's far face, which DFT holds as they are. r²SCAN+rVV10 in our DFT code (PAW, 480 eV, dipole correction) relaxed up to 6 Å on each side of the interface, and the same atoms of each slab alone, for up to three pairs of endings. The values are those of the pair with the highest work of separation less the cost of its two cuts, which is the potential's less what the bare slabs gain in DFT. Band edges are those of the unstrained bulk crystals in HSE06, plus any spin–orbit shift from r²SCAN in VASP, lined up by the atoms' potentials in each slab's middle, and followed to the interface along any field there.", "check_against_measurements": {"summary": "The valence offsets were compared with published measurements on 103 pairs, whatever face was measured, and the conduction offsets on 40, many of them derived from measured gaps. They were 0.91 and 0.93 eV off (root mean square). Half of the valence offsets were within 0.38 eV, but 19 missed by over 1 eV, and the worst by 3.9 eV. Sorted afterwards, those with a face that is said to be made neutral by a partly filled plane, or with a warning of a field, did no better than predicting no change, and those with a gap of over 6 eV were about 1.2 eV off. The work and the dipole are unchecked. About a fifth of the library was added after this comparison: most of its magnets, ordered alloys and semimetals, every crystal of over 24 atoms, and those with Pr, Nd or a noble gas.", "properties": {"valence offset": {"bar": "missed, with a mean error in a change of 0.92 eV, against a bar of 0.35 and 1.76 for predicting no change", "least_change_taken_as_resolved": "0.95 eV"}, "conduction offset": {"bar": "missed, with a mean error in a change of 0.70 eV, against a bar of 0.35 and 1.42 for predicting no change", "least_change_taken_as_resolved": "0.95 eV"}}}, "warnings": ["Nothing tests how far the two crystals would react in time, or whether this interface could be grown. Other faces, endings or oxygen contents can give very different values."], "caution": "Some of these results are doubtful; see the notes after them.", "substrate": {"formula": "HfO2", "space_group": "Pca2_1", "lattice_lengths_A": [5.223, 5.015, 5.037], "face": "(100)", "cells_in_the_ending": 1, "outer_planes_before_relaxing": "O, O at 0.5 Å, Hf at 1.1 Å, Hf at 1.4 Å (the cut goes through a plane of O₂, and leaves it partly filled, with O)", "on_the_relaxed_bare_face": "each element's outermost atom lies at a depth of 0.0 Å for O and 0.9 Å for Hf", "hse06_gap_eV": 6.04, "r2scan_rvv10_gap_without_spin_orbit_coupling_eV": 4.95, "spin_orbit_coupling_included": true, "bare_ionisation_energy_eV": 8.79, "bare_electron_affinity_eV": 2.75}, "film": {"formula": "BiVO4", "space_group": "Pbcn", "lattice_lengths_A": [5.014, 11.925, 5.257], "face": "(010)", "cells_in_the_ending": 1, "outer_planes_before_relaxing": "O₂, BiV at 1.0 Å, O₂ at 1.9 Å, O₂ at 2.7 Å", "on_the_relaxed_bare_face": "each element's outermost atom lies at a depth of 0.0 Å for O, 0.9 Å for Bi and 1.0 Å for V", "note": "The lattice lengths are the unstrained crystal's, and the bare levels the strained film's.", "hse06_gap_eV": 3.55, "r2scan_rvv10_gap_without_spin_orbit_coupling_eV": 2.7, "spin_orbit_coupling_included": true, "bare_ionisation_energy_eV": 8.14, "bare_electron_affinity_eV": 4.59}, "fit": "1 cell of BiVO₄(010) on 1 of HfO₂(100), with [100] along [010], in 25.3 Å² and 90 atoms; the film is strained by +0.0% and −4.2% in the plane and +1.5% along its normal", "values": {"valence_offset_eV": -0.02, "conduction_offset_eV": -2.51, "work_of_separation_J_per_m2": 2.02, "shortest_distance_across_A": 2.27, "interface_dipole_eV": -0.67, "alignment": "between types I and II, as the two valence edges are nearly level"}, "standard_errors": {}, "definitions": {"valence_offset_eV": "The film's valence edge less the substrate's.", "conduction_offset_eV": "The film's conduction edge less the substrate's.", "work_of_separation_J_per_m2": "The energy to part the interface into two relaxed slabs, with the film still strained.", "shortest_distance_across_A": "The shortest distance between an atom of the substrate and one of the film.", "interface_dipole_eV": "How far joining raises the film's levels against the substrate's, from where a common vacuum level puts them."}, "search": ["the learned potential PET-MAD, with D3's dispersion, relaxed 32 placings, and has a work of separation of 1.97 J/m² for this one", "HfO₂ ends, before relaxing and in one cell of its face, in O, O at 0.5 Å, Hf at 1.1 Å, Hf at 1.4 Å (the cut goes through a plane of O₂, and leaves it partly filled, with O)", "BiVO₄ ends, before relaxing and in one cell of its face, in O₂, BiV at 1.0 Å, O₂ at 1.9 Å, O₂ at 2.7 Å"], "other_endings": [], "bonding": "shortest distance across 2.27 Å (O–Hf, the film's atom first); contacts within 1.17 times their covalent radii and 0.7 Å of both atoms' shortest: O–Hf 11.9 per nm² at 2.27–2.30 Å, Bi–O 7.9 per nm² at 2.30–2.38 Å, V–O 4.0 per nm² at 2.44 Å", "structure": {"cell_A": [[5.015, 0.0, 0.0], [0.0, 5.037, 0.0], [0.0, 0.0, 56.0]], "symbols": "O O Hf Hf O O O O Hf Hf O O O O Hf Hf O O O O Hf Hf O O O O Hf Hf O O O O Hf Hf O O O O Hf Hf O O O O Bi V O O O O V Bi O O O O Bi V O O O O V Bi O O O O Bi V O O O O V Bi O O O O Bi V O O O O V Bi O O", "substrate_atoms": 42, "positions_from_the_learned_potential_A": [[0.01, 3.82, 7.26], [2.46, 1.13, 7.44], [1.2, 2.53, 8.19], [3.79, 4.99, 8.37], [2.72, 3.43, 9.06], [0.08, 1.29, 9.31], [0.11, 3.79, 9.85], [2.74, 0.84, 10.18], [3.82, 2.52, 10.78], [1.18, 5.01, 11.11], [2.18, 3.27, 11.68], [4.83, 1.26, 12.1], [4.82, 3.77, 12.41], [2.15, 0.69, 12.89], [1.17, 2.52, 13.41], [3.85, 0.0, 13.75], [2.87, 3.21, 14.27], [0.2, 1.26, 14.81], [0.2, 3.78, 14.97], [2.87, 0.69, 15.5], [3.85, 2.52, 16.02], [1.17, 0.0, 16.36], [2.15, 3.21, 16.88], [4.81, 1.26, 17.42], [4.81, 3.78, 17.58], [2.15, 0.69, 18.12], [1.17, 2.52, 18.63], [3.85, 0.0, 18.98], [2.87, 3.21, 19.49], [0.2, 1.26, 20.01], [0.2, 3.78, 20.22], [2.85, 0.72, 20.72], [3.85, 2.51, 21.27], [1.18, 5.03, 21.6], [2.2, 3.26, 22.16], [4.85, 1.25, 22.59], [4.86, 3.77, 22.9], [2.19, 0.76, 23.33], [1.19, 2.5, 23.93], [3.82, 5.02, 24.2], [2.83, 3.31, 24.83], [5.0, 1.35, 25.15], [4.66, 1.29, 48.74], [3.15, 3.51, 48.74], [1.43, 4.94, 47.8], [3.93, 2.42, 47.77], [0.2, 3.29, 46.88], [2.67, 1.55, 46.83], [2.63, 4.1, 46.0], [0.23, 0.74, 45.98], [3.92, 4.95, 45.16], [1.43, 2.43, 44.97], [3.2, 1.0, 44.1], [4.64, 3.86, 44.11], [2.21, 3.44, 42.72], [0.63, 1.4, 42.72], [3.92, 4.94, 41.86], [1.42, 2.43, 41.62], [2.68, 1.54, 40.77], [0.15, 3.31, 40.78], [0.15, 0.79, 39.98], [2.68, 4.06, 39.99], [1.42, 4.94, 39.13], [3.92, 2.42, 38.89], [0.63, 3.92, 38.04], [2.21, 0.92, 38.04], [4.71, 1.41, 36.67], [3.13, 3.45, 36.66], [1.42, 4.94, 35.81], [3.92, 2.42, 35.58], [0.18, 3.31, 34.73], [2.66, 1.54, 34.72], [2.66, 4.06, 33.93], [0.18, 0.79, 33.93], [3.92, 4.95, 33.08], [1.42, 2.43, 32.85], [3.13, 0.93, 31.99], [4.71, 3.93, 31.99], [2.15, 3.5, 30.56], [0.69, 1.29, 30.66], [3.93, 4.97, 29.84], [1.34, 2.41, 29.55], [2.54, 1.47, 28.68], [4.89, 3.13, 28.93], [0.07, 0.61, 27.73], [2.08, 3.85, 27.69], [1.23, 4.9, 26.7], [3.79, 2.39, 26.78], [0.34, 3.89, 25.54], [2.53, 0.77, 25.94]], "relaxed_positions_A": [[0.01, 3.82, 7.26], [2.46, 1.13, 7.44], [1.2, 2.53, 8.19], [3.79, 4.99, 8.37], [2.72, 3.43, 9.06], [0.08, 1.29, 9.31], [0.11, 3.79, 9.85], [2.74, 0.84, 10.18], [3.82, 2.52, 10.78], [1.18, 5.01, 11.11], [2.18, 3.27, 11.68], [4.83, 1.26, 12.1], [4.82, 3.77, 12.41], [2.15, 0.69, 12.89], [1.17, 2.52, 13.41], [3.85, 0.0, 13.75], [2.87, 3.21, 14.27], [0.2, 1.26, 14.81], [0.2, 3.78, 14.97], [2.87, 0.69, 15.5], [3.85, 2.52, 16.02], [1.17, 0.0, 16.36], [2.15, 3.21, 16.88], [4.81, 1.26, 17.42], [4.81, 3.78, 17.58], [2.15, 0.69, 18.12], [1.17, 2.52, 18.63], [3.85, 0.0, 18.98], [2.87, 3.21, 19.49], [0.2, 1.26, 20.01], [0.2, 3.78, 20.22], [2.86, 0.71, 20.73], [3.85, 2.52, 21.26], [1.17, 5.04, 21.59], [2.18, 3.25, 22.14], [4.84, 1.25, 22.6], [4.84, 3.78, 22.88], [2.18, 0.75, 23.34], [1.19, 2.52, 23.91], [3.83, 5.03, 24.19], [2.84, 3.3, 24.81], [5.02, 1.35, 25.17], [4.69, 1.29, 48.78], [3.17, 3.51, 48.78], [1.46, 4.94, 47.84], [3.95, 2.42, 47.81], [0.23, 3.29, 46.91], [2.7, 1.55, 46.86], [2.66, 4.1, 46.03], [0.26, 0.74, 46.02], [3.95, 4.95, 45.2], [1.45, 2.43, 45.01], [3.23, 1.0, 44.14], [4.67, 3.86, 44.15], [2.23, 3.44, 42.76], [0.66, 1.4, 42.75], [3.95, 4.95, 41.9], [1.44, 2.43, 41.66], [2.7, 1.54, 40.81], [0.17, 3.31, 40.82], [0.18, 0.79, 40.01], [2.7, 4.06, 40.02], [1.44, 4.94, 39.17], [3.95, 2.42, 38.93], [0.66, 3.92, 38.08], [2.24, 0.92, 38.08], [4.74, 1.41, 36.71], [3.16, 3.45, 36.7], [1.44, 4.94, 35.85], [3.95, 2.43, 35.61], [0.2, 3.31, 34.77], [2.69, 1.54, 34.76], [2.69, 4.06, 33.97], [0.2, 0.79, 33.97], [3.95, 4.95, 33.12], [1.44, 2.43, 32.88], [3.16, 0.93, 32.03], [4.74, 3.93, 32.03], [2.18, 3.48, 30.58], [0.73, 1.26, 30.71], [3.95, 4.97, 29.87], [1.35, 2.39, 29.58], [2.52, 1.44, 28.69], [4.88, 3.11, 29.01], [0.03, 0.56, 27.73], [1.99, 3.8, 27.67], [1.21, 4.9, 26.68], [3.78, 2.39, 26.8], [0.34, 3.91, 25.5], [2.56, 0.74, 25.96]], "largest_force_eV_per_A": 0.025}, "notes_on_the_results": {"known_limit": "Pbcn BiVO₄'s gap here, which adds spin–orbit shifts from r²SCAN in VASP to HSE06's edges at a set of k-points, is probably wider than HSE06's own. ", "warnings": ["HfO₂'s bare levels, and so the dipole, are those of its partly filled plane, and may be far from a real surface's. So may the line-up, where the crystals hardly bond."]}, "run_times": ["structure search with the learned potential PET-MAD and D3 (90 atoms): 341 s on 16 vCPUs (AMD EPYC).", "r²SCAN+rVV10 potentials and edges of a bulk crystal in our DFT code, 2 runs (12 to 24 atoms): 9 to 10 s each on 16 vCPUs (AMD EPYC, Intel Xeon).", "HSE06 band edges of a bulk crystal in our DFT code (12 atoms): 11 s on 16 vCPUs (AMD EPYC).", "HSE06 band edges of a bulk crystal in our DFT code (24 atoms): 12 s on 60 vCPUs (AMD EPYC).", "r²SCAN+rVV10 relaxation of a slab in our DFT code, 3 runs (42 to 90 atoms): 37 to 315 s each on 16 vCPUs (AMD EPYC).", "r²SCAN+rVV10 single point of a slab in our DFT code, 3 runs (42 to 90 atoms): 15 to 72 s each on 16 vCPUs (AMD EPYC, Intel Xeon)."]}